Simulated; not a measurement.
{"series": "Adsorption of the hydrides of Si, P, S and Cl on Si(100)-(2×1), with one Br on each dimer atom, beyond DFT", "what_changes": "the element", "about": "These values are gathered from the members' own records, and the series may have further members that aren't given here. A pair of members is compared in the methods that have both. The methods disagree on it if two put it in opposite orders, each by more than any stated margin, and it's otherwise too close to tell if one is within that margin. Signs are counted likewise. A percentage is null where the mean size is within the margin. Agreement between methods doesn't show that they're right.", "quantities": [{"quantity": "adsorption energy, in eV", "methods_and_checks": ["Plane-wave PAW DFT, with one adsorbate in a periodic slab's cell. A learned potential proposed the poses, r²SCAN+rVV10 relaxed the best, and the other functionals took its lowest structure, which they relaxed again on metals and left as it was elsewhere, so another form may be lower in them. Each value is for the lowest structure found in which the adsorbate stays whole, counted from the clean slab and the free adsorbate, and is negative for binding. A member that reacted in every start, or in effect in its lowest structure, is missing. Reactions weren't searched for and no barrier was calculated, so a member with no remark on a lower product may be only metastable too. Members can also differ in their cell, as each one's coverage shows, and unlike surfaces in their slab's thickness and in how fully they're ended. The methods beyond DFT are single points on r²SCAN+rVV10's structures. The RPA takes the whole slab and PBEsol's orbitals, and rSE adds renormalised single excitations. A CCSD(T)-corrected value is RPA+rSE's on the slab, or failing that r²SCAN+rVV10's, plus CCSD(T)'s difference from it on a capped cluster."], "members": [{"member": "SiH4", "note": "0.8 per nm²; no bond to the surface; in r²SCAN+rVV10 its class is unchecked against measurements; in CCSD(T) its class is unchecked against measurements", "CCSD(T)-corrected": -0.16, "RPA+rSE": -0.15, "RPA": -0.12, "r²SCAN+rVV10": -0.15, "rev-vdW-DF2": -0.14, "RPBE-D3": -0.16, "HSE06-D3": -0.2, "ωB97M-V": -0.18}, {"member": "H2S", "note": "0.8 per nm²; no bond to the surface; in r²SCAN+rVV10 its class is unchecked against measurements; in CCSD(T) its class is unchecked against measurements", "CCSD(T)-corrected": -0.2, "RPA+rSE": -0.19, "RPA": -0.14, "r²SCAN+rVV10": -0.2, "rev-vdW-DF2": -0.17, "RPBE-D3": -0.2, "HSE06-D3": -0.22, "ωB97M-V": -0.2}, {"member": "HCl", "note": "0.8 per nm²; no bond to the surface; in r²SCAN+rVV10 its class is unchecked against measurements; in CCSD(T) its class is unchecked against measurements", "CCSD(T)-corrected": -0.19, "RPA+rSE": -0.18, "RPA": -0.13, "r²SCAN+rVV10": -0.2, "rev-vdW-DF2": -0.16, "RPBE-D3": -0.18, "HSE06-D3": -0.19, "ωB97M-V": -0.19}], "agreement": {"margin": 0.05, "all methods": {"on_each_member's_sign": {"agree": 3, "disagree": 0}, "on_each_pair's_order": {"agree": 0, "disagree": 0, "too_close_to_tell": 3}}, "RPA+rSE against CCSD(T)-corrected": {"on_each_member's_sign": {"agree": 3, "disagree": 0}, "on_each_pair's_order": {"agree": 0, "disagree": 0, "too_close_to_tell": 3}, "mean_difference": 0.01, "mean_absolute_difference_as_percent_of_the_mean_size": 5.5, "mean_absolute_difference_in_changes_between_members_as_percent_of_their_mean_size": null}, "RPA against CCSD(T)-corrected": {"on_each_member's_sign": {"agree": 3, "disagree": 0}, "on_each_pair's_order": {"agree": 0, "disagree": 0, "too_close_to_tell": 3}, "mean_difference": 0.0533, "mean_absolute_difference_as_percent_of_the_mean_size": 29.1, "mean_absolute_difference_in_changes_between_members_as_percent_of_their_mean_size": null}, "r²SCAN+rVV10 against CCSD(T)-corrected": {"on_each_member's_sign": {"agree": 3, "disagree": 0}, "on_each_pair's_order": {"agree": 0, "disagree": 0, "too_close_to_tell": 3}, "mean_difference": 0.0, "mean_absolute_difference_as_percent_of_the_mean_size": 3.6, "mean_absolute_difference_in_changes_between_members_as_percent_of_their_mean_size": null}, "rev-vdW-DF2 against CCSD(T)-corrected": {"on_each_member's_sign": {"agree": 3, "disagree": 0}, "on_each_pair's_order": {"agree": 0, "disagree": 0, "too_close_to_tell": 3}, "mean_difference": 0.0267, "mean_absolute_difference_as_percent_of_the_mean_size": 14.5, "mean_absolute_difference_in_changes_between_members_as_percent_of_their_mean_size": null}, "RPBE-D3 against CCSD(T)-corrected": {"on_each_member's_sign": {"agree": 3, "disagree": 0}, "on_each_pair's_order": {"agree": 0, "disagree": 0, "too_close_to_tell": 3}, "mean_difference": 0.00333, "mean_absolute_difference_as_percent_of_the_mean_size": 1.8, "mean_absolute_difference_in_changes_between_members_as_percent_of_their_mean_size": null}, "HSE06-D3 against CCSD(T)-corrected": {"on_each_member's_sign": {"agree": 3, "disagree": 0}, "on_each_pair's_order": {"agree": 0, "disagree": 0, "too_close_to_tell": 3}, "mean_difference": -0.02, "mean_absolute_difference_as_percent_of_the_mean_size": 10.9, "mean_absolute_difference_in_changes_between_members_as_percent_of_their_mean_size": null}, "ωB97M-V against CCSD(T)-corrected": {"on_each_member's_sign": {"agree": 3, "disagree": 0}, "on_each_pair's_order": {"agree": 0, "disagree": 0, "too_close_to_tell": 3}, "mean_difference": -0.00667, "mean_absolute_difference_as_percent_of_the_mean_size": 3.6, "mean_absolute_difference_in_changes_between_members_as_percent_of_their_mean_size": null}}}]}